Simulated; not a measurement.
{"subject": "Diffusion of Si in place of Al, with one Al vacancy, along the Σ5 (310)[001] symmetric tilt boundary of Al3Sc (L12)", "series": ["Vacancies, alone or with a guest, diffusing along the Σ5 (310)[001] symmetric tilt boundary of Al3Sc (L12), in which the moving element changes", "Diffusion of Si in place of Al, with one Al vacancy, along grain boundaries of Al3Sc (L12), in which the boundary changes"], "method": "Plane-wave PAW r²SCAN, at a cutoff of 330 eV, with no spin–orbit coupling, zero-point energy, tunnelling or entropy. The periodic cell has 176 sites and one defect, 8.2 Å from its images. Its size is fixed, as are the atoms at its second boundary, 14.6 Å away. The perfect crystal's cell has 108 sites, and meshes that are about as dense. A learned potential proposed the defect's forms and the hops between them, some of several atoms at once, within about 4.5 Å of the boundary. An optimiser of ours then relaxed on r²SCAN's forces the forms that might be lowest, and the forms and saddles of the lowest routes, aiming at 0.03 eV/Å, on 4 k-points and with a Gaussian smearing of 0.25 eV. Those runs had no spin. It passed by those of the host's hops that the potential, corrected by the case's DFT results, put about 0.3 eV or more under their route's top. Hops in which atoms pass from site to site in a ring round the cell, or that take an antisite about half its width from the rest of the defect, were left out. Each relaxed hop was traced from end to end, in steps that move no atom by more than about 1 Å, so a short one may have no points but its ends and its top. No frequencies were calculated. Each energy is a single point on 19 k-points, with a search for lower electronic states, extrapolated from a smearing of 0.15 eV. There the program solves a few k-points and interpolates to the rest, and the search's trials take a coarser mesh. The other methods are such single points on r²SCAN's deciding structures, on 19 k-points, scaled to their own volume of Al3Sc: PBEsol (300 eV, lengths × 0.9961) and RPBE (300 eV, lengths × 1.0128). Lengths, charges and moments are r²SCAN's. A route is a chain of hops that carries Si on without end, at least partly along the named direction, and its migration barrier is its highest point over that defect's lowest form. A guest and its vacancy or extra atom travel together, within about half the cell's width, so routes on which they part are left out. Of the host's atoms only Al was sent from site to site, so forms and routes with antisites weren't sought, though any that turned up count. They could raise or lower the barrier. Each migration barrier counts from the lowest state in its own cell, so where the boundary binds the mover it can have a higher one than the crystal and still carry more.", "known_errors": "In random cases without a gap, a second search, twice as hard and on another potential, changed the easiest direction's value by 0.03 eV on average (2% of the mean value), and by over 0.1 eV in 4 of 32, and the other direction's by 0.02 eV on average (1% of the mean value), and by over 0.1 eV in 3 of 32. In tests, mostly of metals' grain boundaries, a new search in a cell of about twice the area changed the easiest direction's value by 0.15 eV on average (8% of the mean value), and by over 0.1 eV in 7 of 12, and the other direction's by 0.13 eV on average (6% of the mean value), and by over 0.1 eV in 3 of 11. One ordered boundary or interface at 0 K isn't a real one, which is more disordered and has many routes. ", "lab_check": "Too few measurements could be compared to pass or fail our migration barriers in conducting compounds. The mean error of r²SCAN was 1.56 eV for 3 loosely measured activation energies of guests in films of TiN (205% of their size, with all of ours too high). Such measurements disagree widely, and a film may have open gaps between its grains.", "clean_boundary": {"method": "r²SCAN", "crystal": "L12", "sigma": 5, "disorientation_deg": 36.87, "energy_J_m2": 0.948, "excess_volume_A": 0.36, "work_of_separation_J_m2": 2.34, "roomiest_hole_radius_A": 2.33, "roomiest_hole_radius_in_the_bulk_A": 2.04, "repeat_in_coincidence_cells": 1, "found_by": "A search of 14,203 trials on interatomic potentials, ranked by the learned PET-MAD, varied the grains' slide, the boundary's number of atoms and its repeat, at the crystal's composition. r²SCAN relaxed the lowest candidates, and this is the lowest of those that ended soundly, or the simplest that ties with it."}, "in_the_perfect_crystal": [{"defect": "Si in place of Al, with one Al vacancy", "searched": {"PET-MAD": {"starts": 30, "forms": 9, "paths": 23}, "r²SCAN": {"forms": 5, "paths": 4, "further_tops_looked_at": 4}}, "forms": [{"form": "A", "Si": {"neighbours_A": {"Sc": [2.81, 2.81, 2.84, 2.84], "Al": [2.87, 2.87, 2.9, 2.9, 2.9, 2.91, 2.92]}, "next_atom_beyond_those_A": 4.06, "Voronoi_volume_A3": 18.0, "from_the_nearest_Al_site_A": 0.01, "Bader_charge_e": -1.59}, "emptiest_Al_site_before_it_was_emptied": {"neighbours_A": {"Sc": [2.89, 2.89, 2.89, 2.89], "Al": [2.89, 2.89, 2.89, 2.89, 2.89, 2.89, 2.89, 2.89]}, "next_atom_beyond_those_A": 4.09, "Voronoi_volume_A3": 17.1}, "nearest_atom_to_that_site_now_A": 2.85, "Si_to_that_A": 2.88, "over_the_lowest_form_eV": {"r²SCAN": 0.0}}, {"form": "B", "Si": {"neighbours_A": {"Sc": [2.8, 2.81, 2.83, 2.84], "Al": [2.9, 2.9, 2.9, 2.9, 2.91, 2.91, 2.91, 2.91]}, "next_atom_beyond_those_A": 4.07, "Voronoi_volume_A3": 16.8, "from_the_nearest_Al_site_A": 0.01, "Bader_charge_e": -1.6}, "emptiest_Al_site_before_it_was_emptied": {"neighbours_A": {"Sc": [2.89, 2.89, 2.89, 2.89], "Al": [2.89, 2.89, 2.89, 2.89, 2.89, 2.89, 2.89, 2.89]}, "next_atom_beyond_those_A": 4.09, "Voronoi_volume_A3": 17.1}, "nearest_atom_to_that_site_now_A": 2.85, "Si_to_that_A": 5.79, "over_the_lowest_form_eV": {"r²SCAN": 0.16}}, {"form": "C", "Si": {"neighbours_A": {"Sc": [2.81, 2.83, 2.83, 2.83], "Al": [2.89, 2.9, 2.9, 2.91, 2.91, 2.91, 2.91, 2.92]}, "next_atom_beyond_those_A": 4.08, "Voronoi_volume_A3": 16.9, "from_the_nearest_Al_site_A": 0.0, "Bader_charge_e": -1.6}, "emptiest_Al_site_before_it_was_emptied": {"neighbours_A": {"Sc": [2.89, 2.89, 2.89, 2.89], "Al": [2.89, 2.89, 2.89, 2.89, 2.89, 2.89, 2.89, 2.89]}, "next_atom_beyond_those_A": 4.09, "Voronoi_volume_A3": 17.1}, "nearest_atom_to_that_site_now_A": 2.85, "Si_to_that_A": 5.0, "over_the_lowest_form_eV": {"r²SCAN": 0.16}}], "main_hops": [{"hop": 1, "between_forms": ["A", "A"], "atoms_that_move_A": [["Si", 2.87]], "Si_at_the_top": {"neighbours_A": {"Al": [2.47, 2.47, 2.85, 2.86], "Sc": [2.72, 2.72]}, "next_atom_beyond_those_A": 3.57, "Voronoi_volume_A3": 20.9, "Bader_charge_e": -1.7}, "top_over_its_two_ends_eV": {"r²SCAN": [1.04, 1.04]}, "top_over_the_lowest_form_eV": {"r²SCAN": 1.04}}, {"hop": 2, "between_forms": ["A", "C"], "atoms_that_move_A": [["Al", 2.82]], "Al_at_the_top": {"neighbours_A": {"Al": [2.53, 2.54, 2.91, 2.96], "Sc": [2.78, 2.78]}, "next_atom_beyond_those_A": 3.43, "Voronoi_volume_A3": 21.6, "Bader_charge_e": -0.73}, "top_over_its_two_ends_eV": {"r²SCAN": [1.05, 0.89]}, "top_over_the_lowest_form_eV": {"r²SCAN": 1.05}}, {"hop": 3, "between_forms": ["C", "B"], "atoms_that_move_A": [["Al", 2.81]], "Al_at_the_top": {"neighbours_A": {"Al": [2.54, 2.55, 2.97, 2.98], "Sc": [2.77, 2.81]}, "next_atom_beyond_those_A": 3.39, "Voronoi_volume_A3": 21.7, "Bader_charge_e": -0.7}, "top_over_its_two_ends_eV": {"r²SCAN": [1.01, 1.01]}, "top_over_the_lowest_form_eV": {"r²SCAN": 1.17}}], "lowest_route_in_any_direction": {"hops_in_a_repeat": 8, "repeat_A": 4.09, "highest_hop": 3, "migration_barrier_eV": {"r²SCAN": 1.17, "PBEsol": 1.06, "RPBE": 0.99}}}], "at_the_boundary": [{"defect": "Si in place of Al, with one Al vacancy", "searched": {"PET-MAD": {"starts": 292, "forms": 269, "paths": 408}, "r²SCAN": {"forms": 42, "paths": 30, "further_tops_looked_at": 7}}, "forms": [{"form": "A", "Si": {"height_A": 1.78, "neighbours_A": {"Al": [2.66, 2.76, 2.76, 2.76, 2.79], "Sc": [2.82, 2.83, 2.85, 2.85]}, "next_atom_beyond_those_A": 3.92, "Voronoi_volume_A3": 18.4, "from_the_nearest_Al_site_A": 0.05}, "emptiest_Al_site_before_it_was_emptied": {"height_A": 0.86, "neighbours_A": {"Al": [2.65, 2.7, 2.72, 2.72, 2.72, 2.76, 2.82, 2.82], "Sc": [3.01, 3.01]}, "next_atom_beyond_those_A": 3.91, "Voronoi_volume_A3": 16.8}, "nearest_atom_to_that_site_now_A": 2.57, "Si_to_that_A": 2.65, "over_the_lowest_form_eV": {"r²SCAN": 0.0}}, {"form": "B", "Si": {"height_A": 2.44, "neighbours_A": {"Al": [2.67, 2.68, 2.78, 2.85, 2.85, 2.9, 3.03, 3.06], "Sc": [2.91, 2.93, 2.99]}, "next_atom_beyond_those_A": 3.94, "Voronoi_volume_A3": 17.9, "from_the_nearest_Al_site_A": 0.07}, "emptiest_Al_site_before_it_was_emptied": {"height_A": 0.86, "neighbours_A": {"Al": [2.65, 2.7, 2.72, 2.72, 2.72, 2.76, 2.82, 2.82], "Sc": [3.01, 3.01]}, "next_atom_beyond_those_A": 3.91, "Voronoi_volume_A3": 16.8}, "nearest_atom_to_that_site_now_A": 2.56, "Si_to_that_A": 2.67, "over_the_lowest_form_eV": {"r²SCAN": 0.64}}, {"form": "C", "Si": {"height_A": 0.5, "neighbours_A": {"Al": [2.62, 2.83, 2.84, 2.9, 2.92], "Sc": [2.89, 2.96, 3.15, 3.16]}, "next_atom_beyond_those_A": 3.7, "Voronoi_volume_A3": 21.6, "from_the_nearest_Al_site_A": 0.16}, "emptiest_Al_site_before_it_was_emptied": {"height_A": 1.88, "neighbours_A": {"Al": [2.54, 2.71, 2.71, 2.72, 2.73, 3.15], "Sc": [2.87, 2.87, 2.95, 2.95]}, "next_atom_beyond_those_A": 3.81, "Voronoi_volume_A3": 17.0}, "nearest_atom_to_that_site_now_A": 2.4, "Si_to_that_A": 2.4, "over_the_lowest_form_eV": {"r²SCAN": 1.08}}, {"form": "D", "Si": {"height_A": 0.62, "neighbours_A": {"Al": [2.66, 2.66, 2.72, 2.75, 2.78, 2.79], "Sc": [2.85, 2.85, 2.86]}, "next_atom_beyond_those_A": 3.84, "Voronoi_volume_A3": 18.1, "from_the_nearest_Al_site_A": 0.09}, "emptiest_Al_site_before_it_was_emptied": {"height_A": 2.92, "neighbours_A": {"Al": [2.72, 2.72, 2.87, 2.87, 2.88, 2.9, 2.91, 2.91], "Sc": [2.91, 2.91, 3.05, 3.05]}, "next_atom_beyond_those_A": 3.95, "Voronoi_volume_A3": 17.1}, "nearest_atom_to_that_site_now_A": 2.55, "Si_to_that_A": 2.63, "over_the_lowest_form_eV": {"r²SCAN": 1.28}}, {"form": "E", "Si": {"height_A": 1.82, "neighbours_A": {"Al": [2.57, 2.58, 2.83, 2.87, 2.88, 2.9, 3.01], "Sc": [2.88, 2.89, 3.06, 3.15]}, "next_atom_beyond_those_A": 4.01, "Voronoi_volume_A3": 17.6, "from_the_nearest_Al_site_A": 0.1}, "emptiest_Al_site_before_it_was_emptied": {"height_A": 2.5, "neighbours_A": {"Al": [2.72, 2.72, 2.79, 2.79, 2.85, 2.93, 2.96, 2.96, 2.98], "Sc": [2.94, 2.94, 3.11]}, "next_atom_beyond_those_A": 3.97, "Voronoi_volume_A3": 17.0}, "nearest_atom_to_that_site_now_A": 2.39, "Si_to_that_A": 2.8, "over_the_lowest_form_eV": {"r²SCAN": 1.34}}, {"form": "F", "Si": {"height_A": 2.83, "neighbours_A": {"Al": [2.66, 2.86, 2.87, 2.9, 2.95, 2.95, 2.99], "Sc": [2.88, 2.89, 2.93, 2.93]}, "next_atom_beyond_those_A": 3.91, "Voronoi_volume_A3": 18.4, "from_the_nearest_Al_site_A": 0.11}, "emptiest_Al_site_before_it_was_emptied": {"height_A": 0.55, "neighbours_A": {"Al": [2.72, 2.74, 2.74, 2.74, 2.75, 2.75, 2.76], "Sc": [2.89, 2.9, 2.9]}, "next_atom_beyond_those_A": 3.92, "Voronoi_volume_A3": 16.5}, "nearest_atom_to_that_site_now_A": 2.61, "Si_to_that_A": 2.61, "over_the_lowest_form_eV": {"r²SCAN": 1.36}}, {"form": "G", "Si": {"height_A": 0.65, "neighbours_A": {"Al": [2.55, 2.71, 2.72, 2.76, 2.93, 3.02], "Sc": [2.8, 2.86, 3.1, 3.17]}, "next_atom_beyond_those_A": 3.91, "Voronoi_volume_A3": 18.2, "from_the_nearest_Al_site_A": 0.08}, "emptiest_Al_site_before_it_was_emptied": {"height_A": 3.56, "neighbours_A": {"Al": [2.71, 2.71, 2.87, 2.87, 2.88, 2.88, 2.95, 2.95], "Sc": [2.88, 2.92, 2.92, 3.04]}, "next_atom_beyond_those_A": 4.09, "Voronoi_volume_A3": 16.9}, "nearest_atom_to_that_site_now_A": 2.48, "Si_to_that_A": 4.76, "over_the_lowest_form_eV": {"r²SCAN": 1.81}}], "main_hops": [{"hop": 1, "between_forms": ["E", "B"], "atoms_that_move_A": [["Si", 2.77], ["Al", 2.37]], "Si_at_the_top": {"height_A": 2.18, "neighbours_A": {"Al": [2.45, 2.54, 2.55, 2.73, 3.09], "Sc": [2.72, 2.86]}, "next_atom_beyond_those_A": 3.24, "Voronoi_volume_A3": 18.8}, "top_over_its_two_ends_eV": {"r²SCAN": [0.28, 0.98]}, "top_over_the_lowest_form_eV": {"r²SCAN": 1.62}}, {"hop": 2, "between_forms": ["F", "D"], "atoms_that_move_A": [["Si", 2.52]], "Si_at_the_top": {"height_A": 1.7, "neighbours_A": {"Al": [2.51, 2.51, 2.86, 3.03, 3.12], "Sc": [2.73, 2.73]}, "next_atom_beyond_those_A": 3.61, "Voronoi_volume_A3": 20.4}, "top_over_its_two_ends_eV": {"r²SCAN": [0.6, 0.68]}, "top_over_the_lowest_form_eV": {"r²SCAN": 1.96}}, {"hop": 3, "between_forms": ["one that isn't listed", "G"], "atoms_that_move_A": [["Al", 2.4]], "Al_at_the_top": {"height_A": 2.66, "neighbours_A": {"Al": [2.53, 2.58, 2.97, 3.04, 3.1, 3.17], "Sc": [2.74, 2.83]}, "next_atom_beyond_those_A": 3.59, "Voronoi_volume_A3": 20.6}, "top_over_the_lowest_form_eV": {"r²SCAN": 2.08}}, {"hop": 4, "between_forms": ["one that isn't listed", "one that isn't listed"], "atoms_that_move_A": [["Al", 2.37]], "Al_at_the_top": {"height_A": 1.59, "neighbours_A": {"Al": [2.57, 2.57, 2.9, 2.99, 3.17], "Sc": [2.81, 2.81]}, "next_atom_beyond_those_A": 3.5, "Voronoi_volume_A3": 20.9}, "top_over_the_lowest_form_eV": {"r²SCAN": 2.13}}, {"hop": 5, "between_forms": ["G", "C"], "atoms_that_move_A": [["Al", 2.54]], "Al_at_the_top": {"height_A": 2.64, "neighbours_A": {"Al": [2.53, 2.56, 2.93, 3.04, 3.15], "Sc": [2.75, 2.82]}, "next_atom_beyond_those_A": 3.21, "Voronoi_volume_A3": 20.5}, "top_over_its_two_ends_eV": {"r²SCAN": [0.35, 1.09]}, "top_over_the_lowest_form_eV": {"r²SCAN": 2.16}}], "lowest_route_along_[001]": {"hops_in_a_repeat": 6, "repeat_A": {"[001]": 4.09, "[1-30]": 0.0}, "highest_hop": 1, "migration_barrier_eV": {"r²SCAN": 1.62, "PBEsol": 1.53, "RPBE": 1.37}}, "lowest_route_along_[1-30]": {"hops_in_a_repeat": 45, "repeat_A": {"[001]": 0.0, "[1-30]": 12.92}, "highest_hop": 5, "migration_barrier_eV": {"r²SCAN": 2.16, "PBEsol": 2.02, "RPBE": 1.89}}}], "result": {"in the perfect crystal": {"migration_barrier_eV": {"r²SCAN": 1.17, "PBEsol": 1.06, "RPBE": 0.99}}, "along [001]": {"migration_barrier_eV": {"r²SCAN": 1.62, "PBEsol": 1.53, "RPBE": 1.37}}, "along [1-30]": {"migration_barrier_eV": {"r²SCAN": 2.16, "PBEsol": 2.02, "RPBE": 1.89}}, "segregation_energy_eV_negative_if_bound": {"r²SCAN": -1.62, "PBEsol": -1.51, "RPBE": -1.39}, "easiest_top_over_the_lowest_state_in_the_perfect_crystal_eV": {"r²SCAN": 0.0, "PBEsol": 0.01, "RPBE": -0.02}, "easiest_direction_less_the_perfect_crystal_eV": {"r²SCAN": 0.45, "PBEsol": 0.47, "RPBE": 0.38}, "agreement": "The methods agree on the sign. In r²SCAN, PBEsol and RPBE the migration barrier is higher along the boundary. They span 0.09 eV, or 19% of the largest.", "with_the_segregation_energy_counted": {"about": "That difference plus the segregation energy is the change in the activation energy of the flux that this defect carries, while it's dilute and in equilibrium with the perfect crystal. A strongly bound one soon fills its sites, and then gains less. Another defect may carry more.", "easiest_direction_less_the_perfect_crystal_eV": {"r²SCAN": -1.17, "PBEsol": -1.05, "RPBE": -1.0}, "agreement": "The methods agree on the sign. In r²SCAN, PBEsol and RPBE that flux has a lower activation energy along the boundary. They span 0.17 eV, or 15% of the largest."}, "log10_rates": {"about": "The common logarithm of (kT/h) exp(−E/kT), per second, with that migration barrier as E. The prefactor is assumed, and entropies and correlation are left out, so it may be off by a few powers of ten. It's for a defect that is already there.", "at_100_C": {"easiest direction": {"r²SCAN": -9.0, "PBEsol": -7.8, "RPBE": -5.6, "spread": 3.4}, "perfect crystal": {"r²SCAN": -2.9, "PBEsol": -1.4, "RPBE": -0.5, "spread": 2.4}}, "at_400_C": {"easiest direction": {"r²SCAN": 1.0, "PBEsol": 1.7, "RPBE": 2.9, "spread": 1.9}, "perfect crystal": {"r²SCAN": 4.4, "PBEsol": 5.2, "RPBE": 5.7, "spread": 1.3}}}}, "structures": {"of": "Si in place of Al, with one Al vacancy, at the boundary, relaxed in r²SCAN", "cell_A": [[8.1732, 0.0, 0.0], [4.0866, 12.923, 0.0], [0.0, 0.0, 29.1493]], "boundary_at_z_A": 14.57, "symbols": "Sc Sc Sc Sc Sc Sc Al Al Al Al Al Al Al Al Al Al Al Al Al Al Al Al Al Al Sc Sc Sc Sc Sc Sc Sc Sc Sc Sc Sc Sc Sc Sc Sc Sc Sc Sc Sc Sc Sc Sc Sc Sc Sc Sc Sc Sc Sc Sc Sc Sc Sc Sc Sc Sc Sc Sc Al Al Al Al Al Al Al Al Al Al Al Al Al Al Al Al Al Al Al Al Al Al Al Al Al Al Al Al Al Al Al Al Al Al Al Al Al Al Al Al Al Al Al Al Al Al Al Al Al Al Al Al Al Al Al Al Al Al Al Al Al Al Al Al Al Al Al Al Al Al Al Al Al Al Al Al Al Al Al Al Al Al Al Al Al Al Al Al Al Al Al Al Al Al Al Al Al Al Al Al Al Al Al Al Al Al Al Al Al Al Al Al Si", "lowest_form_A": [[3.06, 11.27, 1.95], [1.02, 10.69, 28.38], [1.02, 3.98, 28.72], [7.15, 11.27, 1.95], [5.11, 10.69, 28.38], [5.11, 3.98, 28.72], [3.06, 8.68, 0.65], [3.06, 2.18, 0.86], [1.02, 6.67, 1.2], [1.02, 0.28, 1.24], [3.06, 4.71, 1.86], [3.06, 8.88, 27.26], [3.06, 2.26, 27.37], [3.06, 12.73, 28.6], [3.06, 6.12, 28.77], [7.15, 8.68, 0.65], [7.15, 2.18, 0.86], [5.11, 6.67, 1.2], [5.11, 0.28, 1.24], [7.15, 4.71, 1.86], [7.15, 8.88, 27.26], [7.15, 2.26, 27.37], [7.15, 12.73, 28.6], [7.15, 6.12, 28.77], [3.07, 7.35, 3.22], [3.07, 3.5, 4.55], [3.06, 12.53, 5.8], [3.07, 8.63, 7.12], [3.06, 4.76, 8.44], [3.07, 0.85, 9.7], [3.03, 9.94, 10.94], [3.07, 6.0, 12.41], [3.09, 2.17, 13.81], [3.0, 9.05, 14.13], [1.02, 1.69, 16.5], [1.02, 5.62, 17.76], [1.02, 9.44, 19.09], [1.02, 0.41, 20.36], [1.02, 4.29, 21.67], [1.02, 8.16, 22.98], [1.02, 12.04, 24.24], [1.02, 2.98, 25.48], [1.02, 6.9, 26.94], [7.15, 7.35, 3.22], [7.15, 3.51, 4.55], [7.15, 12.53, 5.8], [7.15, 8.63, 7.12], [7.15, 4.76, 8.44], [7.14, 0.85, 9.7], [7.18, 9.93, 10.94], [7.15, 6.0, 12.41], [7.13, 2.17, 13.81], [7.21, 9.05, 14.12], [5.11, 1.68, 16.49], [5.11, 5.61, 17.77], [5.11, 9.45, 19.1], [5.11, 0.4, 20.34], [5.11, 4.29, 21.67], [5.11, 8.16, 22.99], [5.11, 12.05, 24.24], [5.11, 2.98, 25.48], [5.11, 6.9, 26.94], [1.02, 9.31, 2.44], [1.02, 2.92, 2.51], [3.07, 0.91, 3.26], [1.02, 11.9, 3.86], [1.02, 5.42, 3.86], [3.06, 9.94, 4.49], [1.02, 8.0, 5.16], [1.02, 1.55, 5.17], [3.06, 6.06, 5.82], [1.02, 10.58, 6.44], [1.02, 4.13, 6.48], [3.07, 2.18, 7.13], [1.02, 0.24, 7.75], [1.02, 6.7, 7.76], [3.06, 11.22, 8.38], [1.02, 9.26, 9.04], [1.02, 2.82, 9.09], [3.06, 7.33, 9.76], [1.02, 11.86, 10.34], [1.02, 5.43, 10.38], [3.06, 3.4, 11.03], [1.02, 1.48, 11.67], [1.02, 8.03, 11.75], [3.06, 12.42, 12.36], [1.02, 3.99, 12.7], [1.02, 0.17, 14.06], [1.02, 6.88, 14.22], [1.02, 4.29, 15.21], [3.07, 6.3, 15.77], [3.07, 12.64, 15.85], [1.02, 8.34, 16.4], [3.07, 3.64, 16.99], [3.03, 10.08, 17.05], [1.02, 11.98, 17.7], [3.07, 1.05, 18.41], [3.06, 7.55, 18.39], [1.02, 3.01, 19.04], [3.06, 4.94, 19.7], [3.06, 11.39, 19.7], [1.02, 6.87, 20.37], [3.07, 2.35, 20.99], [3.07, 8.8, 21.03], [1.02, 10.75, 21.67], [3.06, 12.68, 22.29], [3.06, 6.22, 22.3], [1.02, 1.7, 22.93], [3.06, 3.65, 23.61], [3.07, 10.1, 23.63], [1.02, 5.58, 24.31], [3.07, 1.04, 24.87], [3.07, 7.47, 24.93], [1.02, 9.49, 25.58], [3.06, 11.41, 26.22], [3.06, 4.87, 26.33], [1.02, 0.45, 26.89], [5.11, 9.31, 2.43], [5.11, 2.92, 2.51], [7.15, 0.92, 3.26], [5.11, 11.9, 3.86], [5.11, 5.42, 3.86], [7.15, 9.94, 4.49], [5.11, 8.0, 5.16], [5.11, 1.55, 5.17], [7.15, 6.06, 5.82], [5.11, 10.58, 6.45], [5.11, 4.13, 6.48], [7.15, 2.18, 7.13], [5.11, 0.25, 7.75], [5.11, 6.7, 7.76], [7.15, 11.22, 8.38], [5.11, 9.27, 9.07], [5.11, 2.81, 9.09], [7.15, 7.33, 9.76], [5.11, 11.86, 10.32], [5.11, 5.44, 10.38], [7.16, 3.4, 11.03], [5.11, 1.45, 11.7], [5.11, 8.06, 11.76], [7.16, 12.42, 12.36], [5.11, 3.98, 12.68], [5.11, 10.64, 12.79], [5.11, 0.01, 14.1], [5.11, 6.9, 14.21], [5.11, 4.3, 15.2], [5.11, 10.75, 15.45], [7.15, 6.3, 15.77], [7.14, 12.63, 15.85], [5.11, 8.26, 16.46], [7.15, 3.64, 16.99], [7.18, 10.08, 17.05], [5.11, 12.04, 17.83], [7.15, 1.05, 18.41], [7.16, 7.55, 18.39], [5.11, 3.0, 19.04], [7.15, 4.94, 19.7], [7.16, 11.39, 19.7], [5.11, 6.88, 20.37], [7.15, 2.35, 20.99], [7.15, 8.8, 21.03], [5.11, 10.74, 21.67], [7.15, 12.68, 22.29], [7.15, 6.22, 22.3], [5.11, 1.7, 22.93], [7.15, 3.65, 23.61], [7.15, 10.1, 23.63], [5.11, 5.58, 24.31], [7.15, 1.04, 24.87], [7.15, 7.47, 24.93], [5.11, 9.49, 25.58], [7.15, 11.41, 26.22], [7.15, 4.87, 26.33], [5.11, 0.45, 26.89], [1.02, 10.61, 12.8]], "top_of_the_easiest_route_A": [[3.06, 11.27, 1.95], [1.02, 10.69, 28.38], [1.02, 3.98, 28.72], [7.15, 11.27, 1.95], [5.11, 10.69, 28.38], [5.11, 3.98, 28.72], [3.06, 8.68, 0.65], [3.06, 2.18, 0.86], [1.02, 6.67, 1.2], [1.02, 0.28, 1.24], [3.06, 4.71, 1.86], [3.06, 8.88, 27.26], [3.06, 2.26, 27.37], [3.06, 12.73, 28.6], [3.06, 6.12, 28.77], [7.15, 8.68, 0.65], [7.15, 2.18, 0.86], [5.11, 6.67, 1.2], [5.11, 0.28, 1.24], [7.15, 4.71, 1.86], [7.15, 8.88, 27.26], [7.15, 2.26, 27.37], [7.15, 12.73, 28.6], [7.15, 6.12, 28.77], [3.06, 7.35, 3.22], [3.07, 3.51, 4.55], [3.06, 12.53, 5.8], [3.06, 8.64, 7.12], [3.06, 4.77, 8.43], [3.07, 0.87, 9.7], [3.06, 9.94, 10.93], [3.01, 6.0, 12.42], [3.07, 2.22, 13.81], [3.17, 8.87, 14.07], [1.0, 1.73, 16.5], [1.03, 5.63, 17.75], [1.08, 9.42, 18.96], [1.03, 0.4, 20.36], [1.02, 4.29, 21.68], [1.02, 8.16, 22.98], [1.02, 12.04, 24.23], [1.02, 2.97, 25.48], [1.02, 6.9, 26.94], [7.15, 7.35, 3.22], [7.15, 3.51, 4.55], [7.15, 12.53, 5.8], [7.15, 8.65, 7.12], [7.15, 4.77, 8.43], [7.14, 0.88, 9.7], [7.15, 9.94, 10.95], [7.2, 6.0, 12.39], [7.12, 2.21, 13.81], [7.06, 8.99, 14.14], [5.12, 1.7, 16.52], [5.13, 5.56, 17.81], [5.04, 9.43, 19.01], [5.1, 0.4, 20.35], [5.11, 4.29, 21.68], [5.11, 8.15, 22.98], [5.11, 12.04, 24.23], [5.11, 2.97, 25.48], [5.11, 6.9, 26.94], [1.02, 9.31, 2.44], [1.02, 2.92, 2.51], [3.07, 0.92, 3.26], [1.02, 11.9, 3.86], [1.02, 5.42, 3.86], [3.06, 9.94, 4.5], [1.02, 8.01, 5.16], [1.02, 1.56, 5.16], [3.06, 6.07, 5.82], [1.02, 10.59, 6.45], [1.02, 4.14, 6.48], [3.06, 2.19, 7.13], [1.02, 0.26, 7.75], [1.02, 6.71, 7.76], [3.06, 11.23, 8.39], [1.02, 9.28, 9.07], [1.02, 2.83, 9.09], [3.06, 7.34, 9.76], [1.02, 11.88, 10.34], [1.02, 5.45, 10.37], [3.07, 3.42, 11.03], [1.02, 1.48, 11.68], [1.02, 8.05, 11.8], [3.05, 12.46, 12.36], [1.02, 3.99, 12.68], [1.04, 10.62, 12.89], [1.01, 0.19, 14.07], [1.01, 7.0, 14.37], [1.03, 4.34, 15.18], [1.18, 10.41, 15.63], [3.12, 6.28, 15.75], [3.04, 12.65, 15.84], [3.06, 3.64, 17.0], [1.0, 12.05, 17.78], [3.06, 1.05, 18.4], [3.09, 7.35, 18.71], [1.02, 3.01, 19.05], [3.06, 4.86, 19.72], [3.06, 11.4, 19.69], [0.98, 6.88, 20.37], [3.06, 2.33, 21.01], [3.06, 8.83, 21.04], [1.03, 10.73, 21.64], [3.06, 12.66, 22.28], [3.06, 6.23, 22.29], [1.02, 1.69, 22.94], [3.06, 3.65, 23.61], [3.06, 10.09, 23.63], [1.02, 5.58, 24.31], [3.07, 1.03, 24.87], [3.07, 7.47, 24.93], [1.02, 9.49, 25.58], [3.06, 11.4, 26.22], [3.06, 4.86, 26.34], [1.02, 0.45, 26.89], [5.11, 9.31, 2.44], [5.11, 2.92, 2.51], [7.15, 0.92, 3.26], [5.11, 11.9, 3.86], [5.11, 5.42, 3.86], [7.15, 9.94, 4.5], [5.11, 8.01, 5.16], [5.11, 1.56, 5.17], [7.15, 6.07, 5.82], [5.11, 10.59, 6.45], [5.11, 4.14, 6.48], [7.15, 2.19, 7.13], [5.11, 0.25, 7.76], [5.11, 6.71, 7.76], [7.15, 11.23, 8.39], [5.11, 9.27, 9.06], [5.11, 2.83, 9.09], [7.15, 7.34, 9.76], [5.11, 11.88, 10.32], [5.11, 5.46, 10.39], [7.14, 3.42, 11.03], [5.1, 1.5, 11.69], [5.12, 8.03, 11.75], [7.16, 12.44, 12.37], [5.11, 4.04, 12.7], [5.09, 10.69, 12.82], [5.1, 0.12, 14.1], [5.14, 6.75, 14.14], [5.14, 4.25, 15.24], [4.92, 10.71, 15.56], [7.14, 6.24, 15.77], [7.12, 12.66, 15.83], [5.23, 8.15, 16.38], [7.17, 3.65, 17.02], [7.11, 10.08, 17.03], [5.12, 12.07, 17.81], [7.15, 1.06, 18.42], [7.15, 7.54, 18.38], [5.12, 2.99, 19.07], [7.17, 4.93, 19.71], [7.15, 11.36, 19.68], [5.17, 6.87, 20.39], [7.15, 2.35, 21.01], [7.15, 8.81, 20.98], [5.11, 10.73, 21.64], [7.15, 12.66, 22.29], [7.16, 6.22, 22.32], [5.11, 1.69, 22.94], [7.15, 3.64, 23.61], [7.15, 10.09, 23.62], [5.11, 5.58, 24.31], [7.15, 1.03, 24.87], [7.15, 7.47, 24.93], [5.11, 9.49, 25.58], [7.15, 11.41, 26.22], [7.15, 4.87, 26.34], [5.11, 0.45, 26.89], [2.8, 8.8, 16.76]]}, "run_times": ["search for forms and paths on the learned potential PET-MAD, 2 runs (175 atoms): 71 to 2,620 s each on 16 vCPUs (AMD EPYC, Intel Xeon).", "r²SCAN relaxations of forms, paths and saddles in the DFT code, 67 runs (107 to 175 atoms): 88 to 1,765 s each on 8 vCPUs (AMD EPYC, Intel Xeon).", "search for forms and paths on the learned potential PET-MAD, 17 runs (107 to 175 atoms): 3 to 298 s each on 8 vCPUs (AMD EPYC, Intel Xeon).", "force constants on the learned potential PET-MAD, from which DFT's optimiser starts, 15 runs (175 atoms): 43 to 102 s each on 8 vCPUs (AMD EPYC, Intel Xeon).", "r²SCAN relaxations of forms, paths and saddles in the DFT code, 17 runs (175 atoms): 11 to 35 s each on one H100.", "r²SCAN single point, with a search for lower electronic states, in the DFT code, 12 runs (175 atoms): 34 to 40 s each on one H100.", "PBEsol stresses of the perfect crystal, for its lattice, in the DFT code (4 atoms): 5 s on 16 vCPUs (AMD EPYC).", "PBEsol single point, with a search for lower electronic states, in the DFT code, 4 runs (175 atoms): 21 to 30 s each on one H100.", "RPBE stresses of the perfect crystal, for its lattice, in the DFT code (4 atoms): 5 s on 16 vCPUs (AMD EPYC).", "RPBE single point, with a search for lower electronic states, in the DFT code, 4 runs (175 atoms): 20 to 24 s each on one H100.", "r²SCAN single point, with a search for lower electronic states, in the DFT code (176 atoms): 34 s on one H200.", "PBEsol single point, with a search for lower electronic states, in the DFT code (176 atoms): 22 s on one H200.", "RPBE single point, with a search for lower electronic states, in the DFT code (176 atoms): 19 s on one H200.", "r²SCAN single point, with a search for lower electronic states, in the DFT code, 7 runs (107 to 108 atoms): 148 to 365 s each on 8 vCPUs (AMD EPYC, Intel Xeon).", "PBEsol single point, with a search for lower electronic states, in the DFT code, 3 runs (107 to 108 atoms): 69 to 96 s each on 8 vCPUs (AMD EPYC, Intel Xeon).", "RPBE single point, with a search for lower electronic states, in the DFT code, 3 runs (107 to 108 atoms): 83 to 136 s each on 8 vCPUs (AMD EPYC, Intel Xeon)."]}